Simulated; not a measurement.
{"series": "Wet etching by OH⁻ with N(CH₃)₄⁺, with 3 further water molecules: Si–OSi(OH)₃, with OH or CH₃ on the centre", "what_changes": "the number of CH₃ groups on the centre", "about": "These values are gathered from the members' own records, and the series may have further members that aren't given here. A pair of members is compared in the methods that have both. The methods disagree on it if two put it in opposite orders, each by more than any stated margin, and it's otherwise too close to tell if one is within that margin. Signs are counted likewise. A percentage is null where the mean size is within the margin. Agreement between methods doesn't show that they're right.", "quantities": [{"quantity": "the free-energy barrier at 25 °C, in kJ/mol, as the largest rise from the separate reactants, their complex or an intermediate", "methods_and_checks": ["Each cluster is a free molecule, whose name gives the bond that breaks after a dash, or as atoms 1 and 2 of its SMILES, and one step's rate isn't a film's etch rate. The functionals' values are def2-TZVPD single points by PySCF 2.15.1, in SMD water unless another continuum is named, on B3LYP-D4's structures, which a learned potential proposed, and with B3LYP-D4's vibrations. Any CCSD(T) is Psi4 1.11's DLPNO, with MP2's correction to the basis limit and ωB97M-V's solvation. The separate reactants are the cluster alone, and the etchant with its waters, each at 1 mol/L but for water, which is pure. Every method's barrier is along the path whose top is the lowest found by ωB97M-V, though it may start from a minimum beside that path, and every method's highest free energy is on that same path, which needn't be the lowest by the other methods. These calculations missed their check against measurements. ωB97M-V's barriers are 13 kJ/mol (17%) off on average for molecules in water, and order 49 of 53 clearly different pairs rightly, but its differences are about as far off as the measured ones are large. Against films' etch rates it's 27 kJ/mol (30%) off for Si, Ge and their compounds, and 44 (54%) too low for metals' oxides. It orders only 24 of 35 clear pairs of films rightly, and wrongly makes nitride faster than silica in dilute HF, and Ge slower than Si in H₂O₂.", "Water's own path also runs in such a bath, so a barrier above water's doesn't mean that this etchant slows the step.", "The etchant's parts start together, and the cost of bringing them together from a dilute bath is left out."], "members": [{"member": "Si(OH)₃–OSi(OH)₃", "note": "Associative. Its zero leaves out the coming together of C₄H₁₂N⁺ and OH⁻ from a dilute bath, whose free energy is +6 kJ/mol by ωB97M-V at 1 mol/L, from three waters round each.", "ωB97M-V": 58.3, "PBE0-D3(BJ)": 58.1, "r²SCAN-D4": 53.5, "LC-ωPBE-D3(BJ)": 55.7, "ωB97M-V in C-PCM": 56.3}, {"member": "Si(CH₃)(OH)₂–OSi(OH)₃", "note": "Associative. Its zero leaves out the coming together of C₄H₁₂N⁺ and OH⁻ from a dilute bath, whose free energy is +6 kJ/mol by ωB97M-V at 1 mol/L, from three waters round each.", "ωB97M-V": 64.9, "PBE0-D3(BJ)": 76.9, "r²SCAN-D4": 74.1, "LC-ωPBE-D3(BJ)": 71.2, "ωB97M-V in C-PCM": 67.4}, {"member": "Si(CH₃)₂(OH)–OSi(OH)₃", "note": "Associative. Its zero leaves out the coming together of C₄H₁₂N⁺ and OH⁻ from a dilute bath, whose free energy is +6 kJ/mol by ωB97M-V at 1 mol/L, from three waters round each.", "ωB97M-V": 82.4, "PBE0-D3(BJ)": 92.0, "r²SCAN-D4": 90.9, "LC-ωPBE-D3(BJ)": 89.8, "ωB97M-V in C-PCM": 86.8}, {"member": "Si(CH₃)₃–OSi(OH)₃", "note": "Associative. Its zero leaves out the coming together of C₄H₁₂N⁺ and OH⁻ from a dilute bath, whose free energy is +6 kJ/mol by ωB97M-V at 1 mol/L, from three waters round each.", "ωB97M-V": 84.1, "PBE0-D3(BJ)": 92.0, "r²SCAN-D4": 89.8, "LC-ωPBE-D3(BJ)": 86.7, "ωB97M-V in C-PCM": 87.5}], "agreement": {"margin": 4.0, "all methods": {"on_each_member's_sign": {"agree": 4, "disagree": 0}, "on_each_pair's_order": {"agree": 5, "disagree": 0, "too_close_to_tell": 1}}, "PBE0-D3(BJ) against ωB97M-V": {"on_each_member's_sign": {"agree": 4, "disagree": 0}, "on_each_pair's_order": {"agree": 5, "disagree": 0, "too_close_to_tell": 1}, "mean_difference": 7.33, "mean_absolute_difference_as_percent_of_the_mean_size": 10.3, "mean_absolute_difference_in_changes_between_members_as_percent_of_their_mean_size": 40.4}, "r²SCAN-D4 against ωB97M-V": {"on_each_member's_sign": {"agree": 4, "disagree": 0}, "on_each_pair's_order": {"agree": 5, "disagree": 0, "too_close_to_tell": 1}, "mean_difference": 4.65, "mean_absolute_difference_as_percent_of_the_mean_size": 9.7, "mean_absolute_difference_in_changes_between_members_as_percent_of_their_mean_size": 47.2}, "LC-ωPBE-D3(BJ) against ωB97M-V": {"on_each_member's_sign": {"agree": 4, "disagree": 0}, "on_each_pair's_order": {"agree": 5, "disagree": 0, "too_close_to_tell": 1}, "mean_difference": 3.43, "mean_absolute_difference_as_percent_of_the_mean_size": 6.5, "mean_absolute_difference_in_changes_between_members_as_percent_of_their_mean_size": 35.5}, "ωB97M-V in C-PCM against ωB97M-V": {"on_each_member's_sign": {"agree": 4, "disagree": 0}, "on_each_pair's_order": {"agree": 5, "disagree": 0, "too_close_to_tell": 1}, "mean_difference": 2.07, "mean_absolute_difference_as_percent_of_the_mean_size": 4.2, "mean_absolute_difference_in_changes_between_members_as_percent_of_their_mean_size": 21.2}}}, {"quantity": "the path's highest free energy above the separate reactants at 25 °C, in kJ/mol", "methods_and_checks": ["Each cluster is a free molecule, whose name gives the bond that breaks after a dash, or as atoms 1 and 2 of its SMILES, and one step's rate isn't a film's etch rate. The functionals' values are def2-TZVPD single points by PySCF 2.15.1, in SMD water unless another continuum is named, on B3LYP-D4's structures, which a learned potential proposed, and with B3LYP-D4's vibrations. Any CCSD(T) is Psi4 1.11's DLPNO, with MP2's correction to the basis limit and ωB97M-V's solvation. The separate reactants are the cluster alone, and the etchant with its waters, each at 1 mol/L but for water, which is pure. Every method's barrier is along the path whose top is the lowest found by ωB97M-V, though it may start from a minimum beside that path, and every method's highest free energy is on that same path, which needn't be the lowest by the other methods. These calculations missed their check against measurements. ωB97M-V's barriers are 13 kJ/mol (17%) off on average for molecules in water, and order 49 of 53 clearly different pairs rightly, but its differences are about as far off as the measured ones are large. Against films' etch rates it's 27 kJ/mol (30%) off for Si, Ge and their compounds, and 44 (54%) too low for metals' oxides. It orders only 24 of 35 clear pairs of films rightly, and wrongly makes nitride faster than silica in dilute HF, and Ge slower than Si in H₂O₂.", "Water's own path also runs in such a bath, so a barrier above water's doesn't mean that this etchant slows the step.", "The etchant's parts start together, and the cost of bringing them together from a dilute bath is left out."], "members": [{"member": "Si(OH)₃–OSi(OH)₃", "ωB97M-V": 22.8, "PBE0-D3(BJ)": 16.9, "r²SCAN-D4": 10.9, "LC-ωPBE-D3(BJ)": 22.4, "ωB97M-V in C-PCM": 9.5}, {"member": "Si(CH₃)(OH)₂–OSi(OH)₃", "ωB97M-V": 32.9, "PBE0-D3(BJ)": 40.0, "r²SCAN-D4": 36.1, "LC-ωPBE-D3(BJ)": 41.1, "ωB97M-V in C-PCM": 24.7}, {"member": "Si(CH₃)₂(OH)–OSi(OH)₃", "ωB97M-V": 47.1, "PBE0-D3(BJ)": 54.5, "r²SCAN-D4": 51.0, "LC-ωPBE-D3(BJ)": 57.2, "ωB97M-V in C-PCM": 42.7}, {"member": "Si(CH₃)₃–OSi(OH)₃", "ωB97M-V": 65.5, "PBE0-D3(BJ)": 71.8, "r²SCAN-D4": 68.2, "LC-ωPBE-D3(BJ)": 71.8, "ωB97M-V in C-PCM": 61.2}], "agreement": {"margin": 4.0, "all methods": {"on_each_member's_sign": {"agree": 4, "disagree": 0}, "on_each_pair's_order": {"agree": 6, "disagree": 0}}, "PBE0-D3(BJ) against ωB97M-V": {"on_each_member's_sign": {"agree": 4, "disagree": 0}, "on_each_pair's_order": {"agree": 6, "disagree": 0}, "mean_difference": 3.72, "mean_absolute_difference_as_percent_of_the_mean_size": 15.9, "mean_absolute_difference_in_changes_between_members_as_percent_of_their_mean_size": 28.6}, "r²SCAN-D4 against ωB97M-V": {"on_each_member's_sign": {"agree": 4, "disagree": 0}, "on_each_pair's_order": {"agree": 6, "disagree": 0}, "mean_difference": -0.525, "mean_absolute_difference_as_percent_of_the_mean_size": 12.9, "mean_absolute_difference_in_changes_between_members_as_percent_of_their_mean_size": 33.7}, "LC-ωPBE-D3(BJ) against ωB97M-V": {"on_each_member's_sign": {"agree": 4, "disagree": 0}, "on_each_pair's_order": {"agree": 6, "disagree": 0}, "mean_difference": 6.05, "mean_absolute_difference_as_percent_of_the_mean_size": 14.9, "mean_absolute_difference_in_changes_between_members_as_percent_of_their_mean_size": 23.5}, "ωB97M-V in C-PCM against ωB97M-V": {"on_each_member's_sign": {"agree": 4, "disagree": 0}, "on_each_pair's_order": {"agree": 6, "disagree": 0}, "mean_difference": -7.55, "mean_absolute_difference_as_percent_of_the_mean_size": 17.9, "mean_absolute_difference_in_changes_between_members_as_percent_of_their_mean_size": 21.6}}}]}